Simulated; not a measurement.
{"material": "Im-3m Fe(110) on R-3c RhF₃(10-14)", "family": "metals on semiconductors and insulators", "design": {"substrate": "RhF3", "film": "Fe", "fit": 1}, "method": "One abrupt interface between two stoichiometric slabs in vacuum, at 0 K, with the film strained to the substrate. Indices are on the axes of each space group's standard setting. Each crystal was relaxed beforehand in r²SCAN+rVV10 in VASP. The learned potential PET-MAD ranked its faces and endings, and with D3 chose the arrangement, and but for magnetic metals and some other magnets set the film's thinning and inner displacements and each slab's far face, which DFT holds as they are. r²SCAN+rVV10 in our DFT code (PAW, 480 eV, dipole correction) relaxed up to 6 Å on each side of the interface, and the same atoms of each slab alone, for up to three pairs of endings. The values are those of the pair with the highest work of separation less the cost of its two cuts, which is the potential's less what the bare slabs gain in DFT. Band edges are those of the unstrained bulk crystals in HSE06, plus any spin–orbit shift from r²SCAN in VASP, lined up by the atoms' potentials in each slab's middle, and followed to the interface along any field there.", "check_against_measurements": {"summary": "The barriers were compared with published measurements on 249 pairs, whatever face was measured and with a pair's two barriers related by its measured gap, and were 0.45 eV off for electrons and 0.53 for holes (root mean square), with the largest misses on wide gaps. Their differences between two substrates under one metal beat predicting none, though for electrons only narrowly without the gaps of over 5 eV, but those between two metals on one substrate didn't: they were 0.44 eV off against 0.38, though 70% of those measured at 0.2 eV or more had the right sign. The works were compared with those of 62 pairs, mostly from liquid drops on ceramics or glass and then raised by 28% (the median by which the solid metals' calculated surface energies exceed their liquids' measured surface tensions), and were 0.76 J/m² too high on average, most of all on nitrides, SiC and diamond, and their differences were worse than predicting none (1.04 against 0.54 J/m²). The dipole is unchecked. Where two metals' barriers were calculated to differ by 0.65 eV or more, the measured difference was typically a third of that, so a ranking of metals is the calculation's, and may not hold in real contacts. The 25 electron barriers that were calculated at 0.6 eV or less, with 1.5 eV or more for holes, were 0.5 eV too low on average. About a fifth of the library was added after this comparison: most of its magnets, ordered alloys and semimetals, every crystal of over 24 atoms, and those with Pr, Nd or a noble gas. Eleven electron barriers with those metals, seven of them Cr's, were then 0.77 eV off, or 0.43 without Cr on BN, which was 2.2 eV too low. Three more were stopped unfinished.", "properties": {"electron barrier": {"bar": "missed, with an error in a change of substrate of 0.63 eV, against a bar of 0.40 and 1.31 for predicting no change", "least_change_taken_as_resolved": "0.65 eV"}, "hole barrier": {"bar": "missed, with an error in a change of substrate of 0.80 eV, against a bar of 0.40 and 1.71 for predicting no change", "least_change_taken_as_resolved": "0.8 eV"}}, "failed": {"a barrier's change between two metals on one substrate": "an error of 0.44 eV, against a bar of 0.40 and 0.38 for predicting no change", "work of separation": "an error in a change of 1.04 J/m², against a bar of 0.45 and 0.54 for predicting no change"}}, "known_limit": "Against measurements of liquid metals on crystals with a gap, this method's works of separation did worse than predicting no change. They are those of ideal, clean faces, and can be many times the measured ones, above all on diamond, SiC and nitrides. Our DFT code often warns that a k-mesh, which is shifted off Γ, lacks the crystal's symmetry. For 107 bulk crystals with that warning, the HSE06 gaps were within 0.1 eV of VASP's. Its effect on the slabs is untested.", "warnings": ["Nothing tests how far the two crystals would react in time, or whether this interface could be grown. Other faces, endings or oxygen contents can give very different values."], "substrate": {"formula": "RhF3", "space_group": "R-3c", "lattice_lengths_A": [4.837, 4.837, 13.542], "face": "(10-14)", "cells_in_the_ending": 1, "outer_planes_before_relaxing": "F₂, Rh₂F₂ at 0.9 Å, F₂ at 1.7 Å, F₂ at 2.6 Å", "on_the_relaxed_bare_face": "each element's outermost atom lies at a depth of 0.0 Å for F and 1.0 Å for Rh", "hse06_gap_eV": 3.2, "r2scan_rvv10_gap_without_spin_orbit_coupling_eV": 1.43, "spin_orbit_coupling_included": true, "bare_ionisation_energy_eV": 8.88, "bare_electron_affinity_eV": 5.67}, "film": {"formula": "Fe", "space_group": "Im-3m", "lattice_lengths_A": [2.855, 2.855, 2.855], "face": "(110)", "cells_in_the_ending": 1, "outer_planes_before_relaxing": "Fe, Fe at 2.0 Å", "note": "The lattice lengths are the unstrained crystal's, and the bare levels the strained film's.", "bare_work_function_eV": 5.0}, "fit": "6 cells of Fe(110) on 1 of RhF₃(10-14), with [1-1-1] along [1-210], in 34.7 Å² and 108 atoms; the film is strained by +2.7% and −2.2% in the plane and −0.3% along its normal", "values": {"electron_barrier_eV": 1.81, "hole_barrier_eV": 1.39, "work_of_separation_J_per_m2": 3.22, "shortest_distance_across_A": 1.95, "interface_dipole_eV": -2.48}, "standard_errors": {"work_of_separation_J_per_m2": 0.01, "electron_barrier_eV": 0.01, "hole_barrier_eV": 0.01, "interface_dipole_eV": 0.02}, "definitions": {"electron_barrier_eV": "The substrate's conduction edge less the Fermi level.", "hole_barrier_eV": "The Fermi level less the substrate's valence edge.", "work_of_separation_J_per_m2": "The energy to part the interface into two relaxed slabs, with the film still strained.", "shortest_distance_across_A": "The shortest distance between an atom of the substrate and one of the film.", "interface_dipole_eV": "How far joining raises the film's levels against the substrate's, from where a common vacuum level puts them.", "standard_errors": "Rough allowances for tied endings, a field in a slab, charge in r²SCAN's bands or a semimetal's gap on the k-mesh. They aren't statistical, and leave out the method's own error."}, "search": ["the learned potential PET-MAD, with D3's dispersion, relaxed 32 placings of 3 pairs of endings, and has a work of separation of 4.04 J/m² for this one", "RhF₃ ends, before relaxing and in one cell of its face, in F₂, Rh₂F₂ at 0.9 Å, F₂ at 1.7 Å, F₂ at 2.6 Å", "the potential has no spin, and was given Cr in place of Fe", "in the search, ferromagnetic Fe kept its bulk's structure throughout"], "other_endings": ["in the same DFT with RhF₃ ending in F, F at 0.9 Å, Rh₂F₂ at 1.8 Å, F₂ at 2.6 Å (the cut goes through a plane of F₂, and leaves it partly filled, with F), which ranks 0.08 J/m² behind: electron barrier 1.78 eV, hole barrier 1.42 eV, dipole −2.44 eV and work of separation 3.25 J/m², with a bare ionisation energy of 8.86 eV for RhF₃ and Fe–F nearest across (its joined cell's furthest atom, of F, moved 2.68 Å; less sure, for states deep in a bare slab's gap, a rearranged joined cell, a rearranged bare slab and the start of a reaction or of mixing)", "in the same DFT with RhF₃ ending in F₂, Rh₂F₂ at 1.8 Å, F₂ at 2.6 Å, which ranks 0.10 J/m² behind: electron barrier 1.81 eV, hole barrier 1.40 eV, dipole −2.45 eV and work of separation 3.25 J/m², with a bare ionisation energy of 8.85 eV for RhF₃ and Fe–F nearest across (its joined cell's furthest atom, of F, moved 2.89 Å; less sure, for a field in a slab, states deep in a bare slab's gap, a rearranged joined cell, a rearranged bare slab and the start of a reaction or of mixing)", "another pair of endings ties with the first, in this ranking or in the potential's alone, so its values could have come first"], "bonding": "shortest distance across 1.95 Å (Fe–F, the film's atom first); contacts within 1.17 times their covalent radii and 0.7 Å of both atoms' shortest: Fe–F 17.3 per nm² at 1.95–2.20 Å, Fe–Rh 5.8 per nm² at 2.43–2.48 Å", "structure": {"cell_A": [[4.837, 0.0, 0.0], [0.0, 7.181, 0.0], [0.0, 0.0, 48.0]], "symbols": "F F Rh Rh F F F F F F Rh Rh F F F F F F Rh Rh F F F F F F Rh Rh F F F F F F Rh Rh F F F F F F Rh Rh F F F F F F Rh Rh F F F F F F Rh Rh F F F F F F Rh Rh F F F F Fe Fe Fe Fe Fe Fe Fe Fe Fe Fe Fe Fe Fe Fe Fe Fe Fe Fe Fe Fe Fe Fe Fe Fe Fe Fe Fe Fe Fe Fe Fe Fe Fe Fe Fe Fe", "substrate_atoms": 72, "positions_from_the_learned_potential_A": [[1.37, 6.93, 6.64], [3.46, 3.34, 6.64], [4.83, 2.69, 7.75], [0.01, 6.28, 7.75], [0.84, 4.48, 7.65], [3.99, 0.89, 7.64], [3.21, 5.52, 8.66], [1.62, 1.93, 8.66], [4.05, 3.05, 9.51], [0.78, 6.64, 9.51], [2.41, 5.91, 10.4], [2.42, 2.32, 10.4], [3.25, 0.53, 10.39], [1.58, 4.12, 10.39], [0.8, 1.61, 11.28], [4.04, 5.21, 11.28], [1.63, 6.32, 12.19], [3.21, 2.73, 12.19], [0.0, 2.0, 13.05], [0.0, 5.59, 13.05], [0.84, 3.79, 13.05], [4.0, 0.2, 13.05], [3.21, 4.86, 13.91], [1.63, 1.27, 13.91], [4.05, 2.39, 14.82], [0.79, 5.98, 14.82], [2.42, 5.25, 15.68], [2.42, 1.66, 15.68], [3.25, 7.05, 15.68], [1.58, 3.46, 15.68], [0.79, 0.93, 16.54], [4.05, 4.52, 16.54], [1.63, 5.65, 17.45], [3.21, 2.06, 17.45], [0.0, 1.33, 18.32], [0.0, 4.92, 18.32], [0.84, 3.13, 18.32], [4.0, 6.72, 18.32], [3.21, 4.19, 19.18], [1.63, 0.6, 19.18], [4.05, 1.73, 20.09], [0.79, 5.32, 20.09], [2.42, 4.59, 20.95], [2.42, 1.0, 20.95], [3.25, 6.38, 20.95], [1.58, 2.79, 20.95], [0.79, 0.27, 21.81], [4.05, 3.86, 21.81], [1.63, 4.99, 22.72], [3.21, 1.39, 22.72], [0.0, 0.67, 23.58], [0.0, 4.26, 23.58], [0.84, 2.46, 23.58], [4.0, 6.05, 23.58], [3.21, 3.53, 24.44], [1.63, 7.12, 24.44], [4.03, 1.03, 25.34], [0.8, 4.65, 25.35], [2.45, 3.92, 26.19], [2.39, 0.34, 26.26], [3.24, 5.73, 26.23], [1.59, 2.14, 26.26], [0.86, 6.92, 27.34], [4.05, 3.21, 27.04], [1.77, 4.25, 28.01], [3.18, 0.76, 27.99], [4.73, 0.05, 29.28], [0.17, 3.63, 28.94], [1.02, 1.82, 29.27], [4.11, 5.39, 28.74], [3.32, 2.91, 29.83], [1.9, 5.47, 29.96], [1.3, 5.08, 41.36], [2.11, 3.88, 39.35], [1.3, 5.08, 37.33], [2.11, 3.88, 35.32], [1.3, 5.08, 33.31], [2.11, 3.88, 31.29], [2.11, 0.29, 41.36], [2.92, 6.28, 39.35], [2.11, 0.29, 37.33], [2.92, 6.28, 35.32], [2.11, 0.29, 33.31], [2.92, 6.28, 31.29], [2.92, 2.69, 41.36], [3.72, 1.49, 39.35], [2.92, 2.69, 37.33], [3.72, 1.49, 35.32], [2.92, 2.69, 33.31], [3.72, 1.49, 31.29], [3.72, 5.08, 41.36], [4.53, 3.88, 39.35], [3.72, 5.08, 37.33], [4.53, 3.88, 35.32], [3.72, 5.08, 33.31], [4.53, 3.88, 31.29], [4.53, 0.29, 41.36], [0.5, 6.28, 39.35], [4.53, 0.29, 37.33], [0.5, 6.28, 35.32], [4.53, 0.29, 33.31], [0.5, 6.28, 31.29], [0.5, 2.69, 41.36], [1.3, 1.49, 39.35], [0.5, 2.69, 37.33], [1.3, 1.49, 35.32], [0.5, 2.69, 33.31], [1.3, 1.49, 31.29]], "relaxed_positions_A": [[1.37, 6.93, 6.64], [3.46, 3.34, 6.64], [4.83, 2.69, 7.75], [0.01, 6.28, 7.75], [0.84, 4.48, 7.65], [3.99, 0.89, 7.64], [3.21, 5.52, 8.66], [1.62, 1.93, 8.66], [4.05, 3.05, 9.51], [0.78, 6.64, 9.51], [2.41, 5.91, 10.4], [2.42, 2.32, 10.4], [3.25, 0.53, 10.39], [1.58, 4.12, 10.39], [0.8, 1.61, 11.28], [4.04, 5.21, 11.28], [1.63, 6.32, 12.19], [3.21, 2.73, 12.19], [0.0, 2.0, 13.05], [0.0, 5.59, 13.05], [0.84, 3.79, 13.05], [4.0, 0.2, 13.05], [3.21, 4.86, 13.91], [1.63, 1.27, 13.91], [4.05, 2.39, 14.82], [0.79, 5.98, 14.82], [2.42, 5.25, 15.68], [2.42, 1.66, 15.68], [3.25, 7.05, 15.68], [1.58, 3.46, 15.68], [0.79, 0.93, 16.54], [4.05, 4.52, 16.54], [1.63, 5.65, 17.45], [3.21, 2.06, 17.45], [0.0, 1.33, 18.32], [0.0, 4.92, 18.32], [0.84, 3.13, 18.32], [4.0, 6.72, 18.32], [3.21, 4.19, 19.18], [1.63, 0.6, 19.18], [4.05, 1.73, 20.09], [0.79, 5.32, 20.09], [2.42, 4.59, 20.95], [2.42, 1.0, 20.95], [3.25, 6.38, 20.95], [1.58, 2.79, 20.95], [0.79, 0.27, 21.81], [4.05, 3.86, 21.81], [1.63, 4.99, 22.72], [3.21, 1.39, 22.72], [0.0, 0.67, 23.58], [0.0, 4.26, 23.58], [0.84, 2.46, 23.58], [4.0, 6.05, 23.58], [3.21, 3.53, 24.44], [1.63, 7.12, 24.44], [4.04, 1.05, 25.35], [0.81, 4.64, 25.35], [2.44, 3.9, 26.2], [2.4, 0.31, 26.22], [3.25, 5.7, 26.22], [1.59, 2.11, 26.24], [0.82, 6.8, 27.13], [4.05, 3.19, 27.03], [1.73, 4.25, 28.03], [3.12, 0.72, 28.02], [4.81, -0.01, 29.06], [0.12, 3.57, 28.93], [1.01, 1.76, 29.04], [4.04, 5.32, 28.81], [3.18, 2.93, 29.73], [1.86, 5.92, 29.81], [1.27, 5.26, 41.27], [2.08, 4.07, 39.26], [1.27, 5.26, 37.24], [2.09, 4.06, 35.23], [1.31, 5.26, 33.25], [2.01, 4.15, 31.11], [2.08, 0.48, 41.27], [2.88, 6.46, 39.26], [2.08, 0.48, 37.24], [2.89, 6.47, 35.23], [2.1, 0.5, 33.21], [3.08, 6.52, 31.21], [2.88, 2.87, 41.27], [3.69, 1.67, 39.26], [2.88, 2.87, 37.24], [3.68, 1.68, 35.22], [2.89, 2.9, 33.17], [3.74, 1.64, 31.18], [3.69, 5.26, 41.27], [4.49, 4.07, 39.26], [3.69, 5.26, 37.24], [4.51, 4.07, 35.23], [3.72, 5.29, 33.26], [4.5, 4.13, 31.3], [4.49, 0.48, 41.27], [0.46, 6.46, 39.26], [4.49, 0.48, 37.24], [0.47, 6.47, 35.24], [4.51, 0.5, 33.23], [0.58, 6.5, 31.31], [0.46, 2.87, 41.27], [1.27, 1.67, 39.26], [0.46, 2.87, 37.24], [1.27, 1.68, 35.22], [0.49, 2.87, 33.2], [1.28, 1.73, 31.11]], "largest_force_eV_per_A": 0.079}, "run_times": ["structure search with the learned potential PET-MAD and D3 (108 atoms): 255 s on 16 vCPUs (AMD EPYC).", "r²SCAN+rVV10 potentials and edges of a bulk crystal in our DFT code (8 atoms): 4 s on 16 vCPUs (AMD EPYC).", "HSE06 band edges of a bulk crystal in our DFT code (8 atoms): 6 s on 16 vCPUs (AMD EPYC).", "r²SCAN+rVV10 relaxation of a slab in our DFT code, 10 runs (36 to 108 atoms): 58 to 4,006 s each on 16 vCPUs (AMD EPYC, Intel Xeon).", "r²SCAN+rVV10 single point of a slab in our DFT code, 3 runs (108 atoms): 648 to 1,094 s each on 60 vCPUs (AMD EPYC, Intel Xeon).", "r²SCAN+rVV10 single point of a slab in our DFT code, 4 runs (36 to 72 atoms): 84 to 252 s each on 16 vCPUs (AMD EPYC, Intel Xeon).", "r²SCAN+rVV10 relaxation of a slab in our DFT code (108 atoms): 3,929 s on 16 vCPUs (Intel Xeon)."]}